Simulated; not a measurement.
{"material": "Pnma LaGaO₃(110) on P6₃/mmc MoSe₂(0001)", "family": "junctions of semiconductors and insulators", "design": {"substrate": "MoSe2", "film": "LaGaO3", "fit": 1}, "method": "One abrupt interface between two stoichiometric slabs in vacuum, at 0 K, with the film strained to the substrate. Indices are on the axes of each space group's standard setting. Each crystal was relaxed beforehand in r²SCAN+rVV10 in VASP. The learned potential PET-MAD ranked its faces and endings, and with D3 chose the arrangement, and but for magnetic metals and some other magnets set the film's thinning and inner displacements and each slab's far face, which DFT holds as they are. r²SCAN+rVV10 in our DFT code (PAW, 480 eV, dipole correction) relaxed up to 6 Å on each side of the interface, and the same atoms of each slab alone, for up to three pairs of endings. The values are those of the pair with the highest work of separation less the cost of its two cuts, which is the potential's less what the bare slabs gain in DFT. Band edges are those of the unstrained bulk crystals in HSE06, plus any spin–orbit shift from r²SCAN in VASP, lined up by the atoms' potentials in each slab's middle, and followed to the interface along any field there.", "check_against_measurements": {"summary": "The valence offsets were compared with published measurements on 103 pairs, whatever face was measured, and the conduction offsets on 40, many of them derived from measured gaps. They were 0.91 and 0.93 eV off (root mean square). Half of the valence offsets were within 0.38 eV, but 19 missed by over 1 eV, and the worst by 3.9 eV. Sorted afterwards, those with a face that is said to be made neutral by a partly filled plane, or with a warning of a field, did no better than predicting no change, and those with a gap of over 6 eV were about 1.2 eV off. The work and the dipole are unchecked. About a fifth of the library was added after this comparison: most of its magnets, ordered alloys and semimetals, every crystal of over 24 atoms, and those with Pr, Nd or a noble gas.", "properties": {"valence offset": {"bar": "missed, with a mean error in a change of 0.92 eV, against a bar of 0.35 and 1.76 for predicting no change", "least_change_taken_as_resolved": "0.95 eV"}, "conduction offset": {"bar": "missed, with a mean error in a change of 0.70 eV, against a bar of 0.35 and 1.42 for predicting no change", "least_change_taken_as_resolved": "0.95 eV"}}}, "warnings": ["Nothing tests how far the two crystals would react in time, or whether this interface could be grown. Other faces, endings or oxygen contents can give very different values."], "caution": "Some of these results are doubtful; see the notes after them.", "substrate": {"formula": "MoSe2", "space_group": "P6_3/mmc", "lattice_lengths_A": [3.31, 3.31, 13.126], "face": "(0001)", "cells_in_the_ending": 1, "outer_planes_before_relaxing": "Se, Mo at 1.7 Å", "on_the_relaxed_bare_face": "each element's outermost atom lies at a depth of 0.0 Å for Se and 1.7 Å for Mo", "hse06_gap_eV": 1.4, "r2scan_rvv10_gap_without_spin_orbit_coupling_eV": 1.0, "spin_orbit_coupling_included": true, "bare_ionisation_energy_eV": 5.4, "bare_electron_affinity_eV": 4.0}, "film": {"formula": "LaGaO3", "space_group": "Pnma", "lattice_lengths_A": [5.491, 7.771, 5.51], "face": "(110)", "cells_in_the_ending": 1, "outer_planes_before_relaxing": "LaO₂, O at 0.3 Å, Ga₂ at 1.2 Å, LaO₃ at 2.2 Å (the cut goes through a plane of La₂O₅, and leaves it partly filled, with LaO₂)", "on_the_relaxed_bare_face": "each element's outermost atom lies at a depth of 0.0 Å for O, 0.1 Å for La and 1.0 Å for Ga", "note": "The lattice lengths are the unstrained crystal's, and the bare levels the strained film's.", "hse06_gap_eV": 5.5, "r2scan_rvv10_gap_without_spin_orbit_coupling_eV": 4.46, "spin_orbit_coupling_included": true, "bare_ionisation_energy_eV": 7.12, "bare_electron_affinity_eV": 1.61}, "fit": "1 cell of LaGaO₃(110) on 6 of MoSe₂(0001), with [001] along [1-100], in 56.9 Å² and 162 atoms; the film is strained by +4.4% and +4.0% in the plane and −2.6% along its normal", "values": {"valence_offset_eV": -1.83, "conduction_offset_eV": 2.27, "work_of_separation_J_per_m2": 0.36, "shortest_distance_across_A": 3.13, "interface_dipole_eV": -0.11, "alignment": "straddling (type I), with the lower conduction edge in MoSe₂ and the higher valence edge in MoSe₂"}, "standard_errors": {}, "definitions": {"valence_offset_eV": "The film's valence edge less the substrate's.", "conduction_offset_eV": "The film's conduction edge less the substrate's.", "work_of_separation_J_per_m2": "The energy to part the interface into two relaxed slabs, with the film still strained.", "shortest_distance_across_A": "The shortest distance between an atom of the substrate and one of the film.", "interface_dipole_eV": "How far joining raises the film's levels against the substrate's, from where a common vacuum level puts them."}, "search": ["the learned potential PET-MAD, with D3's dispersion, relaxed 48 placings of 3 pairs of endings, and has a work of separation of 0.45 J/m² for this one", "MoSe₂ ends, before relaxing and in one cell of its face, in Se, Mo at 1.7 Å", "LaGaO₃ ends, before relaxing and in one cell of its face, in LaO₂, O at 0.3 Å, Ga₂ at 1.2 Å, LaO₃ at 2.2 Å (the cut goes through a plane of La₂O₅, and leaves it partly filled, with LaO₂)"], "other_endings": ["in the same DFT with LaGaO₃ ending in LaO, O₂ at 0.3 Å, Ga₂ at 1.4 Å, LaO₃ at 2.4 Å (the cut goes through a plane of LaO₃, and leaves it partly filled, with LaO), which ranks 0.04 J/m² behind: valence offset −1.85 eV, conduction offset +2.25 eV, dipole −0.11 eV and work of separation 0.36 J/m², with a bare ionisation energy of 7.14 eV for LaGaO₃ and O–Se nearest across (its joined cell's furthest atom, of O, moved 0.93 Å)", "in the same DFT with LaGaO₃ ending in LaO₂, O at 0.4 Å, Ga₂ at 1.2 Å, LaO₃ at 2.2 Å (the cut goes through a plane of La₂O₅, and leaves it partly filled, with LaO₂), which ranks 0.07 J/m² behind: valence offset −1.47 eV, conduction offset +2.63 eV, dipole −0.17 eV and work of separation 0.35 J/m², with a bare ionisation energy of 6.69 eV for LaGaO₃ and O–Se nearest across (its joined cell's furthest atom, of O, moved 0.61 Å)"], "bonding": "shortest distance across 3.13 Å (O–Se, the film's atom first); contacts within 1.17 times their covalent radii and 0.7 Å of both atoms' shortest: La–Se 5.3 per nm² at 3.36–3.40 Å", "structure": {"cell_A": [[0.0, 5.733, 0.0], [-9.93, 0.0, 0.0], [0.0, 0.0, 60.48]], "symbols": "Se Mo Se Se Mo Se Se Mo Se Se Mo Se Se Mo Se Se Mo Se Se Mo Se Se Mo Se Se Mo Se Se Mo Se Se Mo Se Se Mo Se Se Mo Se Se Mo Se Se Mo Se Se Mo Se Se Mo Se Se Mo Se Se Mo Se Se Mo Se Se Mo Se Se Mo Se Se Mo Se Se Mo Se O O La O Ga Ga O La O O O O La O Ga Ga O La O O O O La O Ga Ga O La O O O O La O Ga Ga O La O O O O La O Ga Ga O La O O O O La O Ga Ga O La O O O O La O Ga Ga O La O O O O La O Ga Ga O La O O O O La O Ga Ga O La O O", "substrate_atoms": 72, "positions_from_the_learned_potential_A": [[-4.96, 0.96, 7.62], [-6.62, 1.91, 9.27], [-4.96, 0.95, 10.92], [-6.62, 1.91, 14.21], [-4.96, 0.96, 15.87], [-6.62, 1.91, 17.53], [-4.96, 0.96, 20.77], [-6.62, 1.91, 22.43], [-4.96, 0.96, 24.09], [-6.6, 1.92, 27.34], [-4.95, 0.97, 29.0], [-6.61, 1.91, 30.65], [-6.62, 3.82, 7.62], [-8.27, 4.78, 9.27], [-6.62, 3.82, 10.92], [-8.27, 4.78, 14.21], [-6.62, 3.82, 15.87], [-8.27, 4.78, 17.53], [-6.62, 3.82, 20.77], [-8.27, 4.78, 22.43], [-6.62, 3.82, 24.09], [-8.25, 4.77, 27.34], [-6.6, 3.82, 29.0], [-8.25, 4.78, 30.65], [-1.65, 0.96, 7.62], [-3.31, 1.91, 9.27], [-1.65, 0.95, 10.92], [-3.31, 1.91, 14.21], [-1.66, 0.96, 15.87], [-3.31, 1.91, 17.53], [-1.66, 0.96, 20.77], [-3.31, 1.91, 22.43], [-1.66, 0.96, 24.09], [-3.29, 1.92, 27.34], [-1.63, 0.97, 28.99], [-3.29, 1.92, 30.64], [-3.31, 3.82, 7.62], [-4.96, 4.78, 9.27], [-3.31, 3.82, 10.92], [-4.96, 4.78, 14.21], [-3.31, 3.82, 15.87], [-4.96, 4.78, 17.53], [-3.31, 3.82, 20.77], [-4.96, 4.78, 22.43], [-3.31, 3.82, 24.09], [-4.95, 4.79, 27.35], [-3.29, 3.83, 28.99], [-4.95, 4.79, 30.64], [-8.27, 0.96, 7.62], [-9.93, 1.91, 9.27], [-8.27, 0.95, 10.92], [0.0, 1.91, 14.21], [-8.27, 0.96, 15.87], [0.0, 1.91, 17.53], [-8.27, 0.96, 20.77], [0.0, 1.91, 22.43], [-8.27, 0.96, 24.09], [-9.91, 1.92, 27.33], [-8.25, 0.96, 28.99], [-9.9, 1.91, 30.65], [-9.93, 3.82, 7.62], [-1.65, 4.78, 9.27], [-9.93, 3.82, 10.92], [-1.66, 4.78, 14.21], [0.0, 3.82, 15.87], [-1.66, 4.78, 17.53], [0.0, 3.82, 20.77], [-1.66, 4.78, 22.43], [0.0, 3.82, 24.09], [-1.63, 4.79, 27.35], [-9.9, 3.81, 28.99], [-1.61, 4.79, 30.63], [-5.49, 4.46, 52.61], [-3.73, 1.23, 52.86], [-3.42, 3.46, 52.66], [-1.25, 4.69, 52.63], [-0.18, 3.7, 51.55], [-4.98, 0.38, 51.86], [-8.86, 2.43, 51.05], [-6.66, 3.69, 50.69], [-3.73, 5.25, 50.64], [-1.74, 3.0, 50.66], [-6.51, 0.5, 50.7], [-4.56, 2.53, 50.58], [-1.63, 0.61, 50.72], [-9.37, 5.11, 50.48], [-8.3, 0.86, 49.73], [-3.33, 3.62, 49.54], [-7.28, 2.27, 48.73], [-5.05, 0.87, 48.63], [-2.07, 4.89, 48.57], [-0.03, 1.26, 48.59], [-4.96, 4.12, 48.43], [-2.9, 2.06, 48.39], [-9.83, 3.69, 48.39], [-7.65, 5.16, 48.37], [-6.61, 3.69, 47.43], [-1.65, 0.82, 47.43], [-5.57, 2.13, 46.6], [-3.37, 3.65, 46.42], [-0.45, 5.27, 46.38], [-8.28, 3.27, 46.37], [-3.24, 0.4, 46.28], [-1.18, 2.43, 46.31], [-8.21, 0.79, 46.26], [-5.97, 5.0, 46.09], [-4.96, 0.82, 45.25], [-9.92, 3.68, 45.25], [-3.94, 2.36, 44.4], [-1.71, 0.84, 44.24], [-8.74, 4.94, 44.19], [-6.68, 1.24, 44.21], [-1.63, 4.1, 44.12], [-9.47, 2.09, 44.11], [-6.55, 3.72, 44.07], [-4.35, 5.24, 43.89], [-3.31, 3.69, 43.06], [-8.27, 0.82, 43.06], [-2.26, 2.13, 42.23], [-0.07, 3.65, 42.05], [-7.07, 5.27, 42.01], [-4.97, 3.27, 42.0], [-9.86, 0.4, 41.91], [-7.8, 2.43, 41.94], [-4.91, 0.79, 41.89], [-2.67, 5.0, 41.72], [-1.65, 0.82, 40.88], [-6.62, 3.68, 40.88], [-0.64, 2.36, 40.04], [-8.33, 0.84, 39.87], [-5.43, 4.94, 39.82], [-3.37, 1.24, 39.84], [-8.26, 4.1, 39.75], [-6.16, 2.09, 39.74], [-3.24, 3.72, 39.71], [-1.04, 5.24, 39.53], [-0.0, 3.68, 38.7], [-4.95, 0.83, 38.65], [-8.89, 2.19, 37.78], [-6.71, 3.68, 37.74], [-3.7, 5.31, 37.73], [-1.65, 3.25, 37.7], [-6.58, 0.38, 37.51], [-4.54, 2.49, 37.57], [-1.55, 0.77, 37.51], [-9.25, 5.08, 37.38], [-8.24, 0.77, 36.39], [-3.28, 3.76, 36.58], [-7.2, 2.27, 35.64], [-4.97, 1.02, 35.37], [-2.03, 4.86, 35.55], [-0.11, 1.15, 35.43], [-4.89, 4.36, 35.47], [-2.89, 2.14, 35.53], [-9.89, 3.67, 35.42], [-7.69, 4.96, 35.04], [-6.46, 3.67, 34.56], [-1.68, 1.23, 34.31], [-5.38, 2.67, 33.5], [-3.23, 3.88, 33.46], [-3.07, 0.43, 33.41], [-1.16, 2.86, 33.52]], "relaxed_positions_A": [[-4.96, 0.96, 7.62], [-6.62, 1.91, 9.27], [-4.96, 0.95, 10.92], [-6.62, 1.91, 14.21], [-4.96, 0.96, 15.87], [-6.62, 1.91, 17.53], [-4.96, 0.96, 20.77], [-6.62, 1.91, 22.43], [-4.96, 0.96, 24.09], [-6.6, 1.92, 27.34], [-4.95, 0.98, 29.0], [-6.62, 1.91, 30.66], [-6.62, 3.82, 7.62], [-8.27, 4.78, 9.27], [-6.62, 3.82, 10.92], [-8.27, 4.78, 14.21], [-6.62, 3.82, 15.87], [-8.27, 4.78, 17.53], [-6.62, 3.82, 20.77], [-8.27, 4.78, 22.43], [-6.62, 3.82, 24.09], [-8.25, 4.78, 27.34], [-6.61, 3.82, 29.0], [-8.26, 4.78, 30.66], [-1.65, 0.96, 7.62], [-3.31, 1.91, 9.27], [-1.65, 0.95, 10.92], [-3.31, 1.91, 14.21], [-1.66, 0.96, 15.87], [-3.31, 1.91, 17.53], [-1.66, 0.96, 20.77], [-3.31, 1.91, 22.43], [-1.66, 0.96, 24.09], [-3.29, 1.93, 27.34], [-1.63, 0.98, 29.0], [-3.29, 1.92, 30.65], [-3.31, 3.82, 7.62], [-4.96, 4.78, 9.27], [-3.31, 3.82, 10.92], [-4.96, 4.78, 14.21], [-3.31, 3.82, 15.87], [-4.96, 4.78, 17.53], [-3.31, 3.82, 20.77], [-4.96, 4.78, 22.43], [-3.31, 3.82, 24.09], [-4.95, 4.79, 27.35], [-3.29, 3.84, 29.0], [-4.96, 4.8, 30.65], [-8.27, 0.96, 7.62], [-9.93, 1.91, 9.27], [-8.27, 0.95, 10.92], [0.0, 1.91, 14.21], [-8.27, 0.96, 15.87], [0.0, 1.91, 17.53], [-8.27, 0.96, 20.77], [0.0, 1.91, 22.43], [-8.27, 0.96, 24.09], [-9.91, 1.92, 27.33], [-8.25, 0.96, 28.99], [-9.9, 1.91, 30.66], [-9.93, 3.82, 7.62], [-1.65, 4.78, 9.27], [-9.93, 3.82, 10.92], [-1.66, 4.78, 14.21], [0.0, 3.82, 15.87], [-1.66, 4.78, 17.53], [0.0, 3.82, 20.77], [-1.66, 4.78, 22.43], [0.0, 3.82, 24.09], [-1.63, 4.79, 27.35], [-9.9, 3.82, 29.0], [-1.61, 4.8, 30.64], [-5.49, 4.46, 52.59], [-3.72, 1.23, 52.84], [-3.41, 3.46, 52.64], [-1.24, 4.69, 52.61], [-0.17, 3.71, 51.53], [-4.97, 0.38, 51.84], [-8.86, 2.43, 51.03], [-6.65, 3.69, 50.68], [-3.72, 5.25, 50.62], [-1.73, 3.01, 50.64], [-6.5, 0.5, 50.68], [-4.55, 2.53, 50.57], [-1.62, 0.61, 50.7], [-9.36, 5.11, 50.47], [-8.3, 0.86, 49.71], [-3.33, 3.62, 49.52], [-7.27, 2.27, 48.71], [-5.04, 0.87, 48.61], [-2.06, 4.89, 48.55], [-0.02, 1.26, 48.57], [-4.95, 4.12, 48.42], [-2.9, 2.07, 48.37], [-9.82, 3.69, 48.37], [-7.64, 5.16, 48.35], [-6.61, 3.69, 47.41], [-1.64, 0.82, 47.41], [-5.56, 2.13, 46.58], [-3.37, 3.65, 46.4], [-0.44, 5.28, 46.36], [-8.27, 3.27, 46.35], [-3.23, 0.4, 46.26], [-1.17, 2.43, 46.29], [-8.21, 0.79, 46.24], [-5.97, 5.01, 46.07], [-4.95, 0.82, 45.23], [-9.92, 3.68, 45.23], [-3.94, 2.37, 44.39], [-1.7, 0.84, 44.22], [-8.73, 4.94, 44.17], [-6.67, 1.24, 44.19], [-1.63, 4.1, 44.1], [-9.46, 2.09, 44.09], [-6.54, 3.72, 44.06], [-4.34, 5.24, 43.88], [-3.3, 3.69, 43.04], [-8.26, 0.82, 43.04], [-2.25, 2.13, 42.21], [-0.06, 3.65, 42.04], [-7.07, 5.28, 42.0], [-4.97, 3.27, 41.98], [-9.86, 0.4, 41.89], [-7.79, 2.43, 41.92], [-4.9, 0.79, 41.87], [-2.66, 5.01, 41.7], [-1.65, 0.82, 40.86], [-6.61, 3.68, 40.86], [-0.63, 2.37, 40.02], [-8.33, 0.84, 39.85], [-5.42, 4.94, 39.8], [-3.36, 1.24, 39.82], [-8.25, 4.1, 39.73], [-6.15, 2.09, 39.72], [-3.24, 3.72, 39.69], [-1.03, 5.24, 39.51], [0.01, 3.69, 38.68], [-4.95, 0.84, 38.64], [-8.89, 2.2, 37.75], [-6.7, 3.68, 37.71], [-3.7, 5.33, 37.68], [-1.65, 3.27, 37.67], [-6.58, 0.38, 37.49], [-4.54, 2.49, 37.56], [-1.54, 0.79, 37.51], [-9.26, 5.08, 37.36], [-8.25, 0.77, 36.38], [-3.27, 3.77, 36.56], [-7.19, 2.25, 35.61], [-4.97, 1.0, 35.37], [-2.02, 4.88, 35.5], [-0.1, 1.15, 35.42], [-4.89, 4.34, 35.44], [-2.9, 2.14, 35.51], [-9.88, 3.66, 35.39], [-7.69, 4.94, 35.03], [-6.46, 3.66, 34.54], [-1.7, 1.18, 34.32], [-5.4, 2.69, 33.44], [-3.24, 3.86, 33.42], [-3.1, 0.42, 33.39], [-1.18, 2.8, 33.5]], "largest_force_eV_per_A": 0.062}, "notes_on_the_results": {"warnings": ["In the slab of LaGaO₃, the elements' potentials have shifted from the bulk's by amounts that differ by 0.29 eV, and their mean places its edges.", "LaGaO₃'s bare levels, and so the dipole, are those of its partly filled plane, and may be far from a real surface's. So may the line-up, where the crystals hardly bond."]}, "run_times": ["structure search with the learned potential PET-MAD and D3 (162 atoms): 570 s on 16 vCPUs (AMD EPYC).", "r²SCAN+rVV10 potentials and edges of a bulk crystal in our DFT code, 2 runs (6 to 20 atoms): 5 to 6 s each on 16 vCPUs (AMD EPYC).", "HSE06 band edges of a bulk crystal in our DFT code (6 atoms): 9 s on 16 vCPUs (AMD EPYC).", "HSE06 band edges of a bulk crystal in our DFT code (20 atoms): 12 s on 60 vCPUs (AMD EPYC).", "r²SCAN+rVV10 relaxation of a slab in our DFT code, 7 runs (72 to 162 atoms): 68 to 1,004 s each on 16 vCPUs (AMD EPYC).", "r²SCAN+rVV10 single point of a slab in our DFT code, 7 runs (72 to 162 atoms): 38 to 332 s each on 16 vCPUs (AMD EPYC, Intel Xeon)."]}